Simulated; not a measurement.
{"formula": "Fr2CuH3", "space_group": "C2/c", "property": "Bader charges", "method": {"name": "r²SCAN, with Bader's analysis of the density", "program": "our DFT code", "known_error": "In our tests on over 100 crystals, our DFT code's and VASP's mean charges of an element differed by 0.01 e in the median, and by about 0.3 e at most, in perchlorates, where our DFT code's match a calculation with all the electrons."}, "notes": ["A Bader charge is not an oxidation state: in a salt it's usually smaller, and in an alloy it also counts how the atoms share the space.", "Our own script averages the atoms' charges, and gives any maximum of the density on a bond between two like atoms of a non-metal or metalloid to those atoms.", "The values leave out spin–orbit coupling.", "The remaining notes are on the crystal's structure and ground state.", "Nearly all the compounds of Fr from which the hull is built are copies of like elements' compounds, so a missing competing phase is likelier than usual.", "The gap in r²SCAN is typically 20 to 30% too narrow, by our tests."], "values": {"mean_charges_e": {"Fr": 0.76, "Cu": 0.13, "H": -0.55}, "mean_basin_volumes_Å3": {"Fr": 45.1, "Cu": 19.8, "H": 14.5}}, "structure": {"cell": {"a": 10.769, "b": 7.522, "c": 8.895, "beta": 121.28}, "sites": [["Fr", "8f", 0.1585, 0.1958, 0.1757], ["Cu", "4e", 0, 0.5901, 0.25], ["H", "4e", 0, 0.8052, 0.25], ["H", "8f", 0.1247, 0.4822, 0.4163]], "relaxed_in": "r²SCAN", "starting_structure": "a guess, made by putting other elements into another crystal's structure, with its cell estimated from like compounds, by learned potentials and a fit to DFT's volumes"}, "ground_state": {"method": "r²SCAN", "program": "our DFT code", "energy_above_hull_meV_per_atom": 0, "magnetic_order": "none"}, "run_times": {"this_property": ["Our DFT code, r²SCAN single point with Bader charges (12 atoms, 144 k-points): 23 s on 4 vCPUs (AMD EPYC)."]}}